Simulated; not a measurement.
{"film": "amorphous In–Zn oxide (In:Zn = 5:1)", "defect": "one added O", "series": "Added O atoms in amorphous In–Zn oxide (In:Zn = 5:1), from site to site", "method": "Plane-wave PAW DFT in our DFT code, at the one k-point (¼, ¼, ¼) and at the film's own fixed lattice. r²SCAN found the structures, with the middle of a smooth cutoff at 330 eV in the searches and then at 540 eV. HSE06, DD-PBE0 and HISS are single points at those structures, at 510 eV. DD-PBE0 has 1/ε∞ = 0.244 of exact exchange, by the film's calculated ε∞, and HISS is a double range-separated hybrid. An even number of electrons was relaxed without spin, and then tested for a lower magnetic state in r²SCAN, but in the hybrids only at a peroxide's saddles with a narrow gap. \"HSE06, relaxed\" is no single point, but has each structure converged again in HSE06. At each charge DFT relaxed starting structures about the site. Where a first round of those gave a form of the wanted sort, with an even number of electrons, a learned potential proposed more. The lowest form of that sort was taken, which needn't be the lowest in the cell. Where hops were searched, it then settled, step by step, into any lower minimum that it reaches with its charge kept, either over less than 0.2 eV or, if that minimum is no hop away, by a way no higher than its lowest hop. The film wasn't annealed about it. At −2 the added O is an oxide ion like the rest, and is taken to be the one that is left over when all O are matched to the perfect film's sites by the least movement. At 0 two O are bonded, as a peroxide. The first starts lay within about 3.5 Å of the chosen O, and were followed wherever they relaxed to. The charge −1, which has one hole within 4.2 Å of the added O, was searched from their forms. A single hole counts as trapped if two atoms have at least 0.45 of its spin in r²SCAN, by Hirshfeld's moments. r²SCAN tends to spread a hole, and to distort the film too little about it. It may find none where a hybrid would, and the hybrids' single points may bind one too weakly. That, or a missed form, would make the correlation energy U too low. So a hole was also relaxed in HSE06 directly, with the metals pushed back from one O near the defect, and the spin set there. It began from r²SCAN's lowest minimum, or from the form with no hole, and r²SCAN's starts may include its result. In \"HSE06, relaxed\", levels and comparisons between sites take the lower of the two forms, unless that hole went over 4.2 Å away. Where it's over 0.1 eV the lower, those comparisons leave out the other methods' values that involve this charge, as a film's means always do. They leave out those values in every method where HSE06's hole didn't stay at the defect, and r²SCAN's lies over 0.2 eV above one that spread or went elsewhere. A hop moves the defect by over 1.5 Å, or changes which anions are bonded to each other. It keeps its charge all the way, and in r²SCAN has a barrier back of at least 0.15 eV. Ways on which the charge leaves for a band weren't aimed at, and don't count. An oxide ion often moves by pushing on the next, so any O within 3 Å of it may make that move. But where the spare's own place moves no more than 1.5 Å, it's called a rearrangement, and isn't ranked among the ion's hops. A peroxide's paths were searched without spin, so a lower one on which its two holes part would be missed. A hop's barrier is r²SCAN's highest saddle over the start, with no zero-point energy or correction for images. Where it has several, those within 0.1 eV of that one were tested too, and some lower ones, as where its prefactor is large. So was every saddle at which a peroxide's bond is over 1.6 Å long, or shared with a third O, as the hybrids raise those. Its rate adds the waiting time over any of them that lengthens the wait by a quarter or more in some method. An untested one may still be the slowest. A rate is along that one way, and counts no time in any minimum but the start. A hop's end may fall further. A single hop may be undone, so these aren't the activation energies of diffusion. Climbing-image nudged elastic bands (NEBs) ran towards the likeliest neighbouring minima. A saddle was sought at each hump, and any that converged was relaxed down both sides, until saddles, or NEBs with no hump, joined the two ends, or a few rounds had run. The lowest hops found are given, with each sort of end in turn. Rates are from harmonic transition-state theory with quantum modes and no thermal expansion, times Skodje and Truhlar's tunnelling factor for a parabolic barrier. A prefactor is one saddle's rate divided by exp(−barrier/kT), so it includes the zero-point energy, which the barrier leaves out. Every method's rate has r²SCAN's prefactor, in which any other mode within 15 cm⁻¹ of zero counts as 15. The modes are the whole cell's, at the lower cutoff. Structures and charges are r²SCAN's. A way that was still unjoined after a few rounds of NEBs was dropped, unless those put it under every joined hop, in which case more were run. In, Ga and Zn count as bonded to O, F or N within 2.65, 2.35 and 2.5 Å, and to Cl within 0.35 more. Two anions are bonded within 2.1 Å, or 2.3 with Cl. A metal's count of O leaves out an added O₂. Its bond to O is broken or made if it passes that length by 0.15 Å on both sides.", "film's_making": "The film is modelled by 7 cubic, periodic and stoichiometric cells of 174 atoms, with no surface and no hydrogen of their own. A learned potential cooled each from a melt, at 30 K/ps from 1,900 to 700 K, at no pressure. Most compositions were cooled more slowly, but those like this one then tend to crystallise. 1 more of this film's cells was dropped for beginning to crystallise. r²SCAN relaxed the cells to zero pressure, though a cube keeps a shear stress of about 1 GPa, and aged them: it put a vacancy (neutral, and +2) or a proton at each O, or a hydride beside each metal atom, relaxed, undid that and relaxed again, and kept any form that was over 0.04 eV lower with no O–O or metal–metal bond. A wider search can still find lower ones. A sputtered or ALD film isn't made so, and its structure may differ.", "known_errors": "At 14 sites of seven such defects in two compositions, r²SCAN's search was repeated with about twice the starts and paths. Two, of F and Cl in an O's place, found lower starts and hadn't ended. Of the others' 14 lowest barriers, eight stayed within 0.05 eV, and six fell, by 3 to 23%, so a lower hop is often missed. Converged again in cells four times as large, in r²SCAN at the lower cutoff, 13 barriers moved by 0.06 eV (root mean square; 4% of their mean), and one of them by about 20%. Another, which moves 26 atoms, didn't converge there. At the same structures, 94 r²SCAN barriers, none of them O₂'s, differed in VASP by 0.05 eV (root mean square; 4% of their mean), and the oxide ion's by 9%. Against the RPA at the same structures, 131 barriers of F, Cl, N₂ and the oxide ion differed by 8% in r²SCAN, 4% in HSE06, 5% in DD-PBE0 and 14% in HISS (root mean squares, over their mean of 1.3 eV). But 31 of a peroxide were on average 5% under the RPA's in r²SCAN, and 28% over it in HSE06, 33% in DD-PBE0 and 55% in HISS. These defects' prefactors weren't tested, and nor was the harmonic approximation.", "lab_check": "We know of no measured barrier or rate that is surely this defect's, so these values are unchecked.", "cell": {"atoms": "In60 Zn12 O102", "side_Å": 13.3, "film's_density_g/cm³": 6.63}, "site": "cell 1, site 151, an O that was chosen at random, apart from its cell's others", "charges": [{"charge": "−2", "start": {"it_is": "an oxide ion", "its_anions": [{"atom": "O", "its_metals_(and_how_many_O_each_has)": "Zn at 2.00 Å (5 O), In at 2.13 Å (5 O), Zn at 2.18 Å (5 O), In at 2.28 Å (5 O)", "Bader_charge_e": -1.29}]}, "other_charges'_lowest_forms,_with_electrons_at_the_conduction_edge": {"0": {"away_Å": 5.0, "over_this_start,_with_that_move_but_no_barrier_eV": {"r²SCAN": 0.94, "HSE06": 1.11, "DD-PBE0": 1.68, "HISS": 1.86, "HSE06, relaxed": 1.2}}, "−1": {"away_Å": 0.3, "over_this_start,_with_that_move_but_no_barrier_eV": {"r²SCAN": 0.55, "HSE06": 1.12, "DD-PBE0": 1.4, "HISS": 1.67, "HSE06, relaxed": 1.0}}}, "search": "22 relaxations at neighbouring places, 17 NEBs and 18 saddles, some of which may be the same", "hops": [{"hop": "the spare oxide ion moves on", "the_spare's_place_moves,_whichever_O_takes_it,_by_Å": 4.43, "saddles_on_the_way": 2, "film's_change": {"furthest_move": "O by 2.50 Å", "move_over_0.5_Å": "4 O, 3 Zn and 1 In", "bonds_broken": "4 In–O and 4 Zn–O", "bonds_made": "4 In–O and 2 Zn–O"}, "saddle": {"its_unstable_mode_moves_most": "O", "moving_O's_metals": "Zn at 1.88 Å (4 O), Zn at 1.88 Å (5 O)", "atoms_within_3.5_Å_of_the_moving_O_xyz": "O 0.00 0.00 0.00; Zn 1.52 0.91 -0.63; Zn -1.59 -0.88 -0.48; In 1.95 -1.77 1.17; O 2.89 0.01 0.48; O 1.33 0.90 -2.63; O -2.35 0.95 -1.81; In -1.43 2.63 -0.91; O -1.66 -2.80 0.13; O -1.04 0.25 3.11; In -0.82 0.48 -3.16; O -1.56 -1.50 -2.49; O 2.17 2.69 0.03; O -3.30 -0.73 0.71", "imaginary_wavenumber_cm⁻¹": 175}, "end": {"it_is": "an oxide ion", "its_anions": [{"atom": "O", "its_metals_(and_how_many_O_each_has)": "In at 2.06 Å (6 O), In at 2.10 Å (7 O), In at 2.18 Å (6 O), Zn at 2.49 Å (5 O)", "Bader_charge_e": -1.29}]}, "end_over_the_start_eV": {"r²SCAN": 0.11, "HSE06": 0.05, "DD-PBE0": 0.04, "HISS": -0.08, "HSE06, relaxed": 0.05}, "barrier_eV": {"r²SCAN": 0.91, "HSE06": 0.92, "DD-PBE0": 0.92, "HISS": 0.89, "HSE06, relaxed": 0.93}, "barrier's_range_across_methods": {"eV": 0.04, "percent_of_their_mean": 5}, "zero-point_change_eV": 0.01, "rates": {"100 °C": {"prefactor_THz": 14.0, "log10_of_the_rate_per_second": {"r²SCAN": 0.8, "HSE06": 0.7, "DD-PBE0": 0.7, "HISS": 1.2, "HSE06, relaxed": 0.6}, "range_in_decades": 0.6}, "250 °C": {"prefactor_THz": 16.0, "log10_of_the_rate_per_second": {"r²SCAN": 4.4, "HSE06": 4.3, "DD-PBE0": 4.3, "HISS": 4.7, "HSE06, relaxed": 4.3}, "range_in_decades": 0.4}, "400 °C": {"prefactor_THz": 17.0, "log10_of_the_rate_per_second": {"r²SCAN": 6.4, "HSE06": 6.3, "DD-PBE0": 6.3, "HISS": 6.6, "HSE06, relaxed": 6.3}, "range_in_decades": 0.3}}}, {"hop": "the spare oxide ion moves on", "the_spare's_place_moves,_whichever_O_takes_it,_by_Å": 9.57, "saddles_on_the_way": 3, "film's_change": {"furthest_move": "O by 2.73 Å", "move_over_0.5_Å": "5 O, 1 Zn and 2 In", "bonds_broken": "8 In–O and 4 Zn–O", "bonds_made": "8 In–O and 2 Zn–O"}, "saddle": {"its_unstable_mode_moves_most": "O", "moving_O's_metals": "Zn at 1.99 Å (4 O), In at 2.04 Å (6 O), In at 2.05 Å (5 O)", "atoms_within_3.5_Å_of_the_moving_O_xyz": "O 0.00 0.00 0.00; Zn -1.08 -0.09 -1.67; In 0.06 2.00 0.36; In 0.82 -1.87 -0.19; O -1.98 -1.89 0.08; O 0.06 -1.59 -2.25; O -1.75 1.70 1.49; In -2.50 -0.37 1.36; O -1.31 1.86 -1.81; O 1.73 -1.70 1.76; O 1.96 2.25 -0.63; O 0.98 1.76 2.35; O 2.85 -1.31 -1.00; In 2.86 0.73 -1.59"}, "end": {"it_is": "an oxide ion", "its_anions": [{"atom": "O", "its_metals_(and_how_many_O_each_has)": "In at 2.14 Å (6 O), Zn at 2.14 Å (5 O), In at 2.23 Å (6 O), In at 2.26 Å (6 O)", "Bader_charge_e": -1.29}]}, "end_over_the_start_eV": {"r²SCAN": 0.78, "HSE06": 0.86, "DD-PBE0": 0.85, "HISS": 0.99, "HSE06, relaxed": 0.86}, "barrier_eV": {"r²SCAN": 1.17, "HSE06": 1.22, "DD-PBE0": 1.21, "HISS": 1.35, "HSE06, relaxed": 1.21}, "barrier's_range_across_methods": {"eV": 0.18, "percent_of_their_mean": 14}, "notes": ["It has no rates, as the start or the saddle has another imaginary mode, or the saddle none."]}], "barriers_of_the_other_hops_that_were_found,_in_r²SCAN_at_the_lower_cutoff_eV": [1.36, 1.36, 1.47, 1.88, 2.09], "notes": ["In r²SCAN, another charge's lowest form lies under the top of every hop that was found, so it may sooner change its charge. Doing so in place may take more."]}, {"charge": "0", "start": {"it_is": "a peroxide ion", "bonds": ["O–O at 1.490 Å"], "its_anions": [{"atom": "O", "its_metals_(and_how_many_O_each_has)": "In at 2.24 Å (6 O), In at 2.26 Å (6 O), In at 2.48 Å (7 O)", "Bader_charge_e": -0.71}, {"atom": "O", "its_metals_(and_how_many_O_each_has)": "Zn at 1.99 Å (4 O), In at 2.16 Å (6 O), In at 2.47 Å (7 O)", "Bader_charge_e": -0.72}]}, "other_charges'_lowest_forms,_with_electrons_at_the_conduction_edge": {"−1": {"away_Å": 5.1, "over_this_start,_with_that_move_but_no_barrier_eV": {"r²SCAN": -0.39, "HSE06": 0.0, "DD-PBE0": -0.27, "HISS": -0.19, "HSE06, relaxed": -0.2}}, "−2": {"away_Å": 5.0, "over_this_start,_with_that_move_but_no_barrier_eV": {"r²SCAN": -0.94, "HSE06": -1.11, "DD-PBE0": -1.68, "HISS": -1.86, "HSE06, relaxed": -1.2}}}, "search": "36 relaxations at neighbouring places, 17 NEBs and 18 saddles, some of which may be the same", "hops": [{"hop": "the O–O bond passes to another pair of O", "saddles_on_the_way": 2, "film's_change": {"furthest_move": "O by 1.38 Å", "move_over_0.5_Å": "4 O, 1 Zn and 2 In", "bonds_broken": "6 In–O and 1 Zn–O", "bonds_made": "5 In–O and 1 Zn–O"}, "saddle": {"its_unstable_mode_moves_most": "O", "bonds": ["O–O at 1.990 Å", "O–O at 1.931 Å"], "its_anions": [{"atom": "O", "its_metals_(and_how_many_O_each_has)": "Zn at 1.98 Å (4 O), In at 2.23 Å (6 O), In at 2.23 Å (6 O)", "Bader_charge_e": -1.03}, {"atom": "O", "its_metals_(and_how_many_O_each_has)": "Zn at 2.06 Å (5 O), In at 2.24 Å (6 O), In at 2.34 Å (6 O)", "Bader_charge_e": -0.76}, {"atom": "O", "its_metals_(and_how_many_O_each_has)": "Zn at 2.03 Å (5 O), In at 2.18 Å (6 O), In at 2.19 Å (6 O)", "Bader_charge_e": -1.0}], "moving_O's_metals": "Zn at 2.06 Å (5 O), In at 2.24 Å (6 O), In at 2.34 Å (6 O)", "atoms_within_3.5_Å_of_the_moving_O_xyz": "O 0.00 0.00 0.00; O 1.79 -0.03 0.72; O -1.43 0.01 -1.39; Zn 0.78 -1.79 0.64; In 1.64 0.79 -1.29; In -2.23 -0.14 0.69; O 0.51 2.65 -0.80; Zn -0.35 -1.18 -2.54; O -2.00 1.98 0.61; O 1.57 -1.26 -2.13; In -0.03 2.68 1.26; O -0.87 -2.83 -0.15; In -1.60 2.22 -1.61; O -1.91 -1.53 2.23", "imaginary_wavenumber_cm⁻¹": 246}, "end": {"it_is": "a peroxide ion", "bonds": ["O–O at 1.519 Å"], "its_anions": [{"atom": "O", "its_metals_(and_how_many_O_each_has)": "Zn at 2.08 Å (4 O), In at 2.35 Å (6 O), In at 2.43 Å (6 O)", "Bader_charge_e": -0.72}, {"atom": "O", "its_metals_(and_how_many_O_each_has)": "Zn at 2.05 Å (5 O), In at 2.24 Å (6 O), In at 2.52 Å (6 O)", "Bader_charge_e": -0.73}]}, "end_over_the_start_eV": {"r²SCAN": 0.47, "HSE06": 0.64, "DD-PBE0": 0.64, "HISS": 0.93, "HSE06, relaxed": 0.63}, "barrier_eV": {"r²SCAN": 1.32, "HSE06": 1.78, "DD-PBE0": 1.78, "HISS": 2.25, "HSE06, relaxed": 1.76}, "barrier's_range_across_methods": {"eV": 0.94, "percent_of_their_mean": 53}, "zero-point_change_eV": -0.07, "rates": {"100 °C": {"prefactor_THz": 82.0, "log10_of_the_rate_per_second": {"r²SCAN": -3.9, "HSE06": -10.1, "DD-PBE0": -10.2, "HISS": -16.5, "HSE06, relaxed": -9.8}, "range_in_decades": 12.6}, "250 °C": {"prefactor_THz": 61.0, "log10_of_the_rate_per_second": {"r²SCAN": 1.1, "HSE06": -3.4, "DD-PBE0": -3.4, "HISS": -7.9, "HSE06, relaxed": -3.2}, "range_in_decades": 9.0}, "400 °C": {"prefactor_THz": 54.0, "log10_of_the_rate_per_second": {"r²SCAN": 3.9, "HSE06": 0.4, "DD-PBE0": 0.4, "HISS": -3.1, "HSE06, relaxed": 0.6}, "range_in_decades": 7.0}}}], "barriers_of_the_other_hops_that_were_found,_in_r²SCAN_at_the_lower_cutoff_eV": [1.38, 1.44, 1.45, 1.53, 1.58, 1.62, 2.06, 2.13], "notes": ["In r²SCAN, HSE06, DD-PBE0, HISS and relaxed HSE06, another charge's lowest form lies under the top of every hop that was found, so it may sooner change its charge in a film that has free electrons. Doing so in place may take more."]}], "note_on_the_runs": "A run of rough relaxations has up to four, with the time of all and the steps of the longest.", "run_times": ["rough r²SCAN relaxations of a search, in our DFT code, 15 runs (175 atoms): 337 to 1,588 s each on 4 vCPUs (AMD EPYC, Intel Xeon).", "rough r²SCAN bands, with their saddles and descents, in our DFT code, 34 runs (175 atoms): 158 to 6,944 s each on 4 vCPUs (AMD EPYC, Intel Xeon).", "r²SCAN saddle search and single point, in our DFT code, 3 runs (175 atoms): 240 to 392 s each on 8 vCPUs (AMD EPYC).", "single points in HSE06, DD-PBE0, HISS, with the search for lower states, in our DFT code, 6 runs (175 atoms): 39 to 48 s each on one H100.", "HSE06 saddle search and single point, in our DFT code, 3 runs (175 atoms): 33 to 40 s each on one H100.", "r²SCAN relaxation and single point, in our DFT code, 3 runs (175 atoms): 187 to 584 s each on 8 vCPUs (AMD EPYC, Intel Xeon).", "HSE06 relaxation and single point, in our DFT code, 3 runs (175 atoms): 23 to 25 s each on one H100.", "the whole cell's rough r²SCAN force constants, by finite differences, in our DFT code, 5 runs (175 atoms): 193 to 221 s each on one H100."]}